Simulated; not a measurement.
{"film": "amorphous InGaZnO₄ (cooled at 270 K/ps)", "defect": "an added N₂ molecule", "series": "N₂ molecules in amorphous InGaZnO₄ (cooled at 270 K/ps), from site to site", "method": "Plane-wave PAW DFT in our DFT code, at the one k-point (¼, ¼, ¼) and at the film's own fixed lattice. r²SCAN found the structures, with the middle of a smooth cutoff at 330 eV in the searches and then at 540 eV. HSE06, DD-PBE0 and HISS are single points at those structures, at 510 eV. DD-PBE0 has 1/ε∞ = 0.279 of exact exchange, by the film's calculated ε∞, and HISS is a double range-separated hybrid. An even number of electrons was relaxed without spin, and then tested for a lower magnetic state in r²SCAN, but not in the hybrids. \"HSE06, relaxed\" is no single point, but has each structure converged again in HSE06. At each charge DFT relaxed starting structures about the site. Where a first round of those gave a form of the wanted sort, with an even number of electrons, a learned potential proposed more. The lowest form of that sort was taken, which needn't be the lowest in the cell. Where hops were searched, it then settled, step by step, into any lower minimum that it reaches with its charge kept, either over less than 0.2 eV or, if that minimum is no hop away, by a way no higher than its lowest hop. The film wasn't annealed about it. Only whole, neutral N₂ was searched. The first starts lay within about 3.5 Å of the chosen O, and were followed wherever they relaxed to. No dispersion correction was added, which would lower a molecule's energy in the film. Its turning and rattling are treated as harmonic vibrations, which is crude in a wide void. A formation energy counts from the free molecule at rest. The edges are from a 2×2×2 mesh through Γ. Electrons that spread over more than a quarter of the atoms are the band's, and give no value. Atoms' charges and spins, lengths and harmonic wavenumbers are r²SCAN's, the last with all but the defect's own atoms held. A free energy adds the ideal gases, those atoms' modes and an O₂'s spin states, less the chosen O's three modes for each O of the film that those atoms include or replace, and no other change in the film's vibrations or edges. To see whether the glass itself had relaxed, each of r²SCAN's forms was undone and relaxed, which can miss a gain. A form one hop away wasn't, and may include one. It's the end of a hop that was recorded, and others may end lower. In, Ga and Zn count as bonded to O, F or N within 2.65, 2.35 and 2.5 Å, and to Cl within 0.35 more. Two anions are bonded within 2.1 Å, or 2.3 with Cl. A metal's count of O leaves out an added O₂. Its bond to O is broken or made if it passes that length by 0.15 Å on both sides. Coordinates are in Å from the middle of the defect's anions, or from the O that has most of a lone hole, as are a form's distances to the chosen site and to other forms. The film's change leaves out any atom that is added or taken out, with its bonds.", "film's_making": "The film is modelled by 8 cubic, periodic and stoichiometric cells of 168 atoms, with no surface and no hydrogen of their own. A learned potential cooled each from a melt, at 270 K/ps from 1,900 to 700 K, at no pressure. r²SCAN relaxed the cells to zero pressure, though a cube keeps a shear stress of about 1 GPa, and aged them: it put a vacancy (neutral, and +2) or a proton at each O, or a hydride beside each metal atom, relaxed, undid that and relaxed again, and kept any form that was over 0.04 eV lower with no O–O or metal–metal bond. A wider search can still find lower ones. A sputtered or ALD film isn't made so, and its structure may differ.", "known_errors": "At 30 sites of ten such defects in three compositions, r²SCAN's search was repeated with up to twice the starts and other random shakes. Of their 55 forms, 51 kept their energy within 0.05 eV. The other four differed by 0.3 to 0.5 eV (20 to 35% of r²SCAN's mean gap), two each way, so a search can miss a lower form. In cells four times as large, relaxed again in r²SCAN at the lower cutoff and with no new search, 55 formation energies moved by 0.13 eV, and 39 levels by 0.12 (root mean squares; both about 9% of that gap). Those of charged added O, of two holes and of two trapped electrons moved by up to 0.5. At the same structures, 16 r²SCAN levels differed in VASP by 0.04 eV, and 47 formation energies by 0.08 (root mean squares; 3 and 6% of that gap).", "lab_check": "No energy or level of this defect in an amorphous film was compared with a measurement, so those and their trends with composition are unchecked.", "cell": {"atoms": "In24 Ga24 Zn24 O96", "side_Å": 12.96, "film's_density_g/cm³": 5.75}, "site": "cell 8, site 150, an O that was chosen beside its cell's widest void", "cell's_gap_eV": {"r²SCAN": 1.33, "HSE06": 2.42, "DD-PBE0": 3.39, "HISS": 3.34, "HSE06, relaxed": 2.45}, "charges": [{"charge": "0", "starting_structures": "27", "it_is": "an N₂ molecule", "bonds": ["N–N at 1.096 Å"], "its_anions": [{"atom": "N", "its_metals_(and_how_many_O_each_has)": "none", "Bader_charge_e": -0.09}, {"atom": "N", "its_metals_(and_how_many_O_each_has)": "none", "Bader_charge_e": 0.0}], "from_the_chosen_site_Å": 3.33, "film's_change": {"furthest_move": "O by 1.15 Å", "move_over_0.5_Å": "4 O and 1 In", "bonds_broken": "2 In–O", "bonds_made": "1 In–O"}, "its_own_atoms'_wavenumbers_cm⁻¹": [2360, 272, 214, 172, 168, 104], "formation_energy_eV": {"r²SCAN": 0.71, "HSE06": 1.13, "DD-PBE0": 1.1, "HISS": 1.06, "HSE06, relaxed": 1.12}, "to_add_for_a_free_energy_eV": {"against": "1 bar of N₂"}}], "note_on_the_runs": "A run of rough relaxations has up to four, with the time of all and the steps of the longest.", "run_times": ["rough r²SCAN relaxations of a search, in our DFT code, 8 runs (168 to 170 atoms): 139 to 1,241 s each on 4 vCPUs (AMD EPYC, Intel Xeon).", "relaxations with a learned potential, and not DFT (170 atoms): 9 s on one shared H100.", "r²SCAN relaxation and single point, in our DFT code, 2 runs (168 to 170 atoms): 234 to 320 s each on 8 vCPUs (AMD EPYC, Intel Xeon).", "single points in HSE06, DD-PBE0, HISS, with the search for lower states, in our DFT code (170 atoms): 42 s on one H100.", "HSE06 relaxation and single point, in our DFT code (170 atoms): 26 s on one H100.", "r²SCAN force constants by finite differences, in our DFT code, 2 runs (168 to 170 atoms): 503 to 1,345 s each on 8 vCPUs (Intel Xeon).", "the molecule N₂ in each method, with its modes, in our DFT code (2 atoms): 132 s on 8 vCPUs (AMD EPYC).", "rough r²SCAN relaxations of a search, in our DFT code (168 atoms): 49 s on 8 vCPUs (AMD EPYC).", "single points in HSE06, DD-PBE0, HISS, with the search for lower states, in our DFT code (168 atoms): 39 s on one H200.", "HSE06 relaxation and single point, in our DFT code (168 atoms): 20 s on one H200.", "single points in r²SCAN, HSE06, DD-PBE0, HISS, with the search for lower states, in our DFT code (168 atoms): 117 s on one H200.", "single points in HSE06, with the search for lower states, in our DFT code (168 atoms): 37 s on one H200."]}